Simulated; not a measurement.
{"property": "segregation of a dopant, solute or vacancy to a planar fault", "host": "W", "host_structure": "bcc", "fault": "top of the slip by 1/2[1 -1 1] on (1 1 0)", "guest": "Fe on a site of W", "series": ["Guests on sites of W at the top of the slip by 1/2[1 -1 1] on (1 1 0) in bcc W"], "definition": "A segregation energy is that of the cell with the guest at a site, less that with it at the reference, 10.2 Å from the fault's middle. A negative one means that the fault binds the guest. The crystal has slipped by 0.50 of the vector, where its energy is highest, so a negative one lowers the barrier to slip.", "method": "r²SCAN, with plane waves and PAW, in a fixed periodic cell of 120 sites, in which the faults lie 23 Å apart and the guest 9.0 Å from its images. The learned potential PET-MAD, which knows no charge, relaxed 15 starts, with the guest or its neighbours pushed off each site. r²SCAN relaxed every atom, from each ideal site, keeping each start's symmetry, with each atomic plane's centre held sideways. The plane waves faded out smoothly about a cutoff of 510 eV, with Gaussian smearing of 0.2 eV, and energies are taken to zero width. It was relaxed on 4×3×1 k-points, and its energy is on 7×6×2 (generalised). The DFT code's search for lower electronic states ran on each final structure, on the coarser mesh, and included magnetic ones. PBEsol and RPBE repeated the main sites as single points on r²SCAN's structures, at 390 and 390 eV. The structures were scaled by 0.995 for PBEsol and 1.009 for RPBE, which brings the pure host to that functional's own volume. There is no spin–orbit coupling, and no vibration or temperature. Neighbours are listed out to 3.35 Å, or to 1.22 times the nearest one's distance if that is more.", "known_errors": "These segregation energies haven't been checked against measurements. Wider or longer cells, or denser k-meshes, moved the energies of ten substitutional solutes in nonmagnetic elemental metals by 0.005 eV (5%) on average, and at most by 0.02. Larger cells weren't tried in compounds. A search with three times the starts and no symmetry changed one of 13 cases drawn at random, none of them an interstitial, by over 0.01 eV. That was Ni in TiN, by 0.06, which can leave its site in several directions. A metal's expansion is an estimate, corrected by the finer mesh's stress and a guessed stiffness, and can differ by 0.05 Å from its relaxed structure's.", "segregation_energy_on_the_site_nearest_the_fault's_middle_eV": {"r2SCAN": -0.501, "PBEsol": -0.477, "RPBE": -0.446}, "agreement": "The methods agree on the sign. They span 0.055, or 12% of their mean size.", "sites": [{"height_ang": -1.22, "segregation_energy_eV": {"r2SCAN": -0.501, "PBEsol": -0.477, "RPBE": -0.446}, "r2SCAN": {"without_the_guest": {"neighbours_ang": "6 W at 2.744, 2 W at 2.796, 4 W at 3.169", "bader_charge_e": 0.0}, "neighbours_ang": "2 W at 2.709, 3 W at 2.716, 1 W at 2.720, 2 W at 2.760, 2 W at 3.122, 2 W at 3.134", "move_off_the_site_ang": 0.04, "bader_charge_e": 0.06, "moment_muB": 2.71, "segregation_on_the_coarser_mesh_eV": -0.518}}, {"height_ang": -3.46, "segregation_energy_eV": {"r2SCAN": -0.07, "PBEsol": -0.078, "RPBE": -0.072}, "r2SCAN": {"without_the_guest": {"neighbours_ang": "2 W at 2.738, 6 W at 2.744, 2 W at 3.164, 4 W at 3.169", "bader_charge_e": 0.0}, "neighbours_ang": "2 W at 2.717, 6 W at 2.733, 2 W at 3.135, 2 W at 3.141, 2 W at 3.148", "move_off_the_site_ang": 0.01, "bader_charge_e": 0.09, "moment_muB": 2.63, "segregation_on_the_coarser_mesh_eV": -0.062}}, {"height_ang": -5.69, "segregation_energy_eV": {"r2SCAN": 0.028}, "r2SCAN": {"without_the_guest": {"neighbours_ang": "2 W at 2.738, 6 W at 2.744, 4 W at 3.166, 2 W at 3.169", "bader_charge_e": 0.0}, "neighbours_ang": "4 W at 2.726, 3 W at 2.732, 1 W at 2.734, 4 W at 3.141, 2 W at 3.148", "move_off_the_site_ang": 0.01, "bader_charge_e": 0.11, "moment_muB": 2.7, "segregation_on_the_coarser_mesh_eV": 0.031}}, {"height_ang": -7.93, "segregation_energy_eV": {"r2SCAN": 0.022}, "r2SCAN": {"without_the_guest": {"neighbours_ang": "8 W at 2.745, 6 W at 3.169", "bader_charge_e": 0.0}, "neighbours_ang": "6 W at 2.732, 2 W at 2.736, 5 W at 3.145, 1 W at 3.149", "move_off_the_site_ang": 0.0, "bader_charge_e": 0.11, "moment_muB": 2.72, "segregation_on_the_coarser_mesh_eV": 0.035}}, {"height_ang": -10.18, "role": "the reference", "stands_at_eV": 0.0, "r2SCAN": {"without_the_guest": {"neighbours_ang": "8 W at 2.744, 6 W at 3.169", "bader_charge_e": 0.0}, "neighbours_ang": "4 W at 2.730, 4 W at 2.735, 3 W at 3.143, 3 W at 3.147", "move_off_the_site_ang": 0.0, "bader_charge_e": 0.11, "moment_muB": 2.72}}], "change_in_the_fault's_energy_for_each_percent_of_those_sites_mJ_per_m2": {"about": "It's an estimate for dilute guests spread at random, with no segregation. One part sums the energies on the 6 atomic planes of W nearest the fault, and is uncertain by about 3.0, from the reference alone. The other is from the clean fault's energies in the DFT code under biaxial strains of ±2%, as each per cent changes the lattice by −0.062%, taken as alike along all axes.", "r2SCAN": -25.7, "its_parts": {"from_the_sites": -24.5, "from_the_lattice": -1.2}}, "relaxation_volume_at_the_reference_from_the_cell's_pressure_r2SCAN_ang3": -3.0, "clean_fault_r2SCAN": {"energy_mJ_per_m2": 1942, "expansion_along_the_normal_ang": 0.18, "volume_for_each_site_ang3": 16.04}, "perfect_crystal_r2SCAN": {"space_group": "Im-3m (229)", "unstrained_cell_to_which_the_indices_refer": {"a_ang": 3.169, "b_ang": 3.169, "c_ang": 3.169, "alpha": 90.0, "beta": 90.0, "gamma": 90.0}, "bulk_modulus_at_fixed_shape_and_sites_GPa": 319}, "structures_r2SCAN": {"about": "The atoms are those nearest the guest, in Å from it, with z along the fault's normal.", "cell_ang": [[7.318, -5.175, 0.0], [1.83, 10.35, 0.0], [0.457, -1.294, 22.59]], "at_a_height_of_-1.22_ang": ["Fe 0.000 0.000 0.000", "W 0.916 1.291 -2.197", "W -0.919 -1.293 -2.197", "W -0.913 2.557 0.035", "W 2.715 -0.007 0.046", "W -2.718 0.003 0.047", "W 0.911 -2.563 0.033", "W 1.358 -0.012 2.401", "W -1.363 0.009 2.402", "W -1.813 1.280 -2.196", "W 1.811 -1.282 -2.195", "W 1.808 2.559 0.034", "W -1.809 -2.560 0.035", "W 0.462 2.605 2.476", "W -0.466 -2.606 2.476", "W 2.281 -2.580 2.453", "W -2.282 2.578 2.457", "W -0.001 -0.001 -4.439", "W -0.002 3.878 -2.199", "W 3.659 1.289 -2.199", "W 0.000 -3.880 -2.199", "W -3.662 -1.293 -2.199", "W 3.658 -2.587 0.019", "W 3.200 2.587 2.463", "W 4.113 -0.001 2.469", "W -3.202 -2.590 2.465", "W -0.457 1.287 4.691", "W 0.456 -1.290 4.690"], "at_the_reference": ["Fe 0.000 0.000 0.000", "W 0.911 1.287 -2.227", "W -0.913 -1.290 -2.225", "W -0.912 2.574 0.001", "W 0.911 1.286 2.232", "W -0.912 -1.290 2.232", "W 2.734 -0.003 0.001", "W 0.911 -2.578 0.001", "W -2.736 0.000 0.002", "W -1.817 1.282 -2.219", "W 1.815 -1.286 -2.219", "W 1.817 2.567 0.001", "W -1.818 1.283 2.225", "W 1.816 -1.286 2.225", "W -1.818 -2.571 0.001", "W -0.001 -0.002 -4.473", "W -0.001 3.877 -2.232", "W 3.656 1.290 -2.232", "W -0.001 -0.002 4.475", "W -0.001 3.876 2.239", "W -3.658 -1.293 -2.232", "W 0.000 -3.880 -2.232", "W 3.656 1.290 2.239", "W -0.001 -3.879 2.239", "W -3.657 -1.293 2.239", "W 3.658 -2.589 0.001"]}, "run_times": ["r²SCAN relaxation of the perfect crystal, in the DFT code (1 atoms): 11 s on 8 vCPUs (AMD EPYC).", "r²SCAN single points of the perfect crystal, in the DFT code (10 atoms): 65 s on 8 vCPUs (AMD EPYC).", "r²SCAN relaxations and single points along a slip, in the DFT code (10 atoms): 634 s on 16 vCPUs (AMD EPYC).", "a search of a guest's sites and forms on the learned potential PET-MAD (120 atoms): 52 s on 16 vCPUs (AMD EPYC).", "r²SCAN runs of the wide cell without a guest, in the DFT code, 2 runs (120 atoms): 547 to 864 s each on 16 vCPUs (AMD EPYC, Intel Xeon).", "r²SCAN relaxation and single point of a guest at one site, in the DFT code, 5 runs (120 atoms): 71 to 83 s each on one H100.", "PBEsol search for the perfect crystal's volume, in the DFT code (1 atoms): 5 s on 8 vCPUs (AMD EPYC).", "PBEsol single points on r²SCAN's structures, in the DFT code, 3 runs (120 atoms): 31 s each on one H100.", "RPBE search for the perfect crystal's volume, in the DFT code (1 atoms): 5 s on 8 vCPUs (AMD EPYC).", "RPBE single points on r²SCAN's structures, in the DFT code, 3 runs (120 atoms): 33 to 65 s each on one H100."]}